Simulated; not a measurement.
{"formula": "PbAc2Si2S8", "space_group": "Cc", "property": "Bader charges", "method": {"name": "r²SCAN+rVV10, with Bader's analysis of the density", "program": "our DFT code", "known_error": "In our tests on over 100 crystals, our DFT code's and VASP's mean charges of an element differed by 0.01 e in the median, and by about 0.3 e at most, in perchlorates, where our DFT code's match a calculation with all the electrons."}, "notes": ["Sites are numbered by element in the order of the structure's list, and are given only where an element's atoms differ by 0.05 e or more.", "A Bader charge is not an oxidation state: in a salt it's usually smaller, and in an alloy it also counts how the atoms share the space.", "Our own script averages the atoms' charges, and gives any maximum of the density on a bond between two like atoms of a non-metal or metalloid to those atoms.", "The values leave out spin–orbit coupling.", "The remaining notes are on the crystal's structure and ground state.", "The gap in r²SCAN+rVV10 is typically 20 to 30% too narrow, by our tests.", "With spin–orbit coupling a gap in r²SCAN+rVV10 is usually too narrow, so it needn't be nearer the real one than the gap without."], "structure": {"cell": {"a": 15.874, "b": 9.229, "c": 10.519, "beta": 119.1}, "sites": [["Pb", "4a", 0, 0.0856, 0], ["Ac", "4a", 0.1612, 0.4344, 0.495], ["Ac", "4a", 0.3176, 0.0948, 0.9964], ["Si", "4a", 0.0688, 0.2571, 0.7292], ["Si", "4a", 0.2493, 0.242, 0.2654], ["S", "4a", 0.0846, 0.0476, 0.8188], ["S", "4a", 0.1077, 0.3266, 0.1803], ["S", "4a", 0.2103, 0.3449, 0.8043], ["S", "4a", 0.2414, 0.0244, 0.1942], ["S", "4a", 0.3216, 0.2434, 0.498], ["S", "4a", 0.3257, 0.3717, 0.1882], ["S", "4a", 0.4919, 0.1048, 0.2976], ["S", "4a", 0.4954, 0.2466, 0.9964]], "relaxed_in": "r²SCAN+rVV10", "starting_structure": "a guess, made by putting other elements into another crystal's structure, and relaxing or resizing it with learned potentials"}, "values": {"mean_charges_e": {"Pb": 1.18, "Ac": 2.13, "Si": 2.7, "S": -1.36}, "charges_of_unlike_sites_e": {"S1": -1.28, "S2": -1.33, "S3": -1.4, "S4": -1.37, "S5": -1.37, "S6": -1.35, "S7": -1.38, "S8": -1.36}, "mean_basin_volumes_Å3": {"Pb": 25.8, "Ac": 24.6, "Si": 5.5, "S": 31.3}}, "ground_state": {"method": "r²SCAN+rVV10", "program": "our DFT code", "energy_above_hull_meV_per_atom": 0, "magnetic_order": "none"}, "run_times": {"this_property": ["Our DFT code, r²SCAN+rVV10 single point with Bader charges (26 atoms, 60 k-points): 67 s on 16 vCPUs (AMD EPYC)."]}}